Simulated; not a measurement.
{"film": "amorphous In–Ga–Zn oxide (In:Ga:Zn = 1:4:1)", "defect": "an added O₂ molecule", "series": "O₂ molecules in amorphous In–Ga–Zn oxide (In:Ga:Zn = 1:4:1), from site to site", "method": "Plane-wave PAW DFT in our DFT code, at the one k-point (¼, ¼, ¼) and at the film's own fixed lattice. r²SCAN found the structures, with the middle of a smooth cutoff at 330 eV in the searches and then at 540 eV. HSE06, DD-PBE0 and HISS are single points at those structures, at 510 eV. DD-PBE0 has 1/ε∞ = 0.294 of exact exchange, by the film's calculated ε∞, and HISS is a double range-separated hybrid. An even number of electrons was relaxed without spin, and then tested for a lower magnetic state in r²SCAN, but not in the hybrids. \"HSE06, relaxed\" is no single point, but has each structure converged again in HSE06. At each charge DFT relaxed starting structures about the site. Where a first round of those gave a form of the wanted sort, with an even number of electrons, a learned potential proposed more. The lowest form of that sort was taken, which needn't be the lowest in the cell. Where hops were searched, it then settled, step by step, into any lower minimum that it reaches with its charge kept, either over less than 0.2 eV or, if that minimum is no hop away, by a way no higher than its lowest hop. The film wasn't annealed about it. The two added O stay bonded: as a molecule at 0, a superoxide at −1 and a peroxide at −2. Unlike other even forms, the molecule was relaxed with spin, as a triplet, and has to keep at least 1.4 of its spin of 2 on its own atoms. Two separate added O may lie lower, and so may the charge −4, as two oxide ions. The first starts lay within about 3.5 Å of the chosen O, and were followed wherever they relaxed to. No dispersion correction was added, which would lower a molecule's energy in the film. Its turning and rattling are treated as harmonic vibrations, which is crude in a wide void. A hop moves the defect by over 1.5 Å, or changes which anions are bonded to each other. It keeps its charge all the way, and in r²SCAN has a barrier back of at least 0.15 eV. Ways on which the charge leaves for a band weren't aimed at, and don't count. A hop may only cross the void that it's in, and leaving that can take several times as much, so the lowest doesn't show how mobile it is. It starts beside its cell's widest void, so the barriers to leaving that are probably higher than those between narrower places. Only the triplet's moves to other voids were aimed at, and at most sites only to those in which the molecule has at least 1.6 of its spin. That shuts out narrow voids, and any where it shares its spin with the film's O. A way counts if it keeps 1.4 at every minimum, though it may have less at a saddle. Splitting, or bonding to the film's O as a singlet, may be easier. A hop's barrier is r²SCAN's highest saddle over the start, with no zero-point energy or correction for images. Where it has several, those within 0.1 eV of that one were tested too, and some lower ones, as where its prefactor is large. Its rate adds the waiting time over any of them that lengthens the wait by a quarter or more in some method. An untested one may still be the slowest. A rate is along that one way, and counts no time in any minimum but the start. A hop's end may fall further. A single hop may be undone, so these aren't the activation energies of diffusion. Climbing-image nudged elastic bands (NEBs) ran towards the likeliest neighbouring minima. A saddle was sought at each hump, and any that converged was relaxed down both sides, until saddles, or NEBs with no hump, joined the two ends, or a few rounds had run. The lowest hops found are given, with each sort of end in turn. Rates are from harmonic transition-state theory with quantum modes and no thermal expansion, times Skodje and Truhlar's tunnelling factor for a parabolic barrier. A prefactor is one saddle's rate divided by exp(−barrier/kT), so it includes the zero-point energy, which the barrier leaves out. Every method's rate has r²SCAN's prefactor, in which any other mode within 15 cm⁻¹ of zero counts as 15. The modes are the whole cell's, at the lower cutoff. Structures and charges are r²SCAN's. A way that was still unjoined after a few rounds of NEBs was dropped, unless those put it under every joined hop, in which case more were run. In, Ga and Zn count as bonded to O, F or N within 2.65, 2.35 and 2.5 Å, and to Cl within 0.35 more. Two anions are bonded within 2.1 Å, or 2.3 with Cl. A metal's count of O leaves out an added O₂. Its bond to O is broken or made if it passes that length by 0.15 Å on both sides.", "film's_making": "The film is modelled by 8 cubic, periodic and stoichiometric cells of 174 atoms, with no surface and no hydrogen of their own. A learned potential cooled each from a melt, at 10 K/ps from 1,900 to 700 K, at no pressure. r²SCAN relaxed the cells to zero pressure, though a cube keeps a shear stress of about 1 GPa, and aged them: it put a vacancy (neutral, and +2) or a proton at each O, or a hydride beside each metal atom, relaxed, undid that and relaxed again, and kept any form that was over 0.04 eV lower with no O–O or metal–metal bond. A wider search can still find lower ones. A sputtered or ALD film isn't made so, and its structure may differ.", "known_errors": "At 14 sites of seven such defects in two compositions, r²SCAN's search was repeated with about twice the starts and paths. Two, of F and Cl in an O's place, found lower starts and hadn't ended. Of the others' 14 lowest barriers, eight stayed within 0.05 eV, and six fell, by 3 to 23%, so a lower hop is often missed. Converged again in cells four times as large, in r²SCAN at the lower cutoff, 13 barriers moved by 0.06 eV (root mean square; 4% of their mean), and one of them by about 20%. Another, which moves 26 atoms, didn't converge there. At the same structures, 94 r²SCAN barriers, none of them O₂'s, differed in VASP by 0.05 eV (root mean square; 4% of their mean), and the oxide ion's by 9%. Against the RPA at the same structures, 131 barriers of F, Cl, N₂ and the oxide ion differed by 8% in r²SCAN, 4% in HSE06, 5% in DD-PBE0 and 14% in HISS (root mean squares, over their mean of 1.3 eV). These defects' prefactors weren't tested, and nor was the harmonic approximation.", "lab_check": "We know of no measured barrier or rate that is surely this defect's, so these values are unchecked.", "cell": {"atoms": "In12 Ga48 Zn12 O102", "side_Å": 12.95, "film's_density_g/cm³": 5.53}, "site": "cell 3, site 74, an O that was chosen beside its cell's widest void", "charges": [{"charge": "0", "start": {"it_is": "a triplet O₂ molecule", "bonds": ["O–O at 1.215 Å"], "its_anions": [{"atom": "O", "its_metals_(and_how_many_O_each_has)": "Zn at 2.44 Å (4 O)", "Bader_charge_e": -0.13, "spin": 0.82}, {"atom": "O", "its_metals_(and_how_many_O_each_has)": "none", "Bader_charge_e": -0.05, "spin": 0.93}]}, "other_charges'_lowest_forms,_with_electrons_at_the_conduction_edge": {"−1": {"away_Å": 1.3, "over_this_start,_with_that_move_but_no_barrier_eV": {"r²SCAN": -0.49, "HSE06": -0.67, "DD-PBE0": -1.13, "HISS": -1.05, "HSE06, relaxed": -0.7}}, "−2": {"away_Å": 2.2, "over_this_start,_with_that_move_but_no_barrier_eV": {"r²SCAN": -1.42, "HSE06": -1.94, "DD-PBE0": -2.89, "HISS": -2.76, "HSE06, relaxed": -1.98}}}, "search": "12 relaxations at neighbouring places, 12 NEBs and 12 saddles, some of which may be the same", "hops": [{"hop": "O₂ moves to another place", "its_move_Å": 3.83, "saddles_on_the_way": 3, "film's_change": {"furthest_move": "O by 4.49 Å", "move_over_0.5_Å": "7 O and 1 Ga", "bonds_broken": "1 In–O and 2 Ga–O", "bonds_made": "3 Ga–O and 1 Zn–O"}, "saddle": {"its_unstable_mode_moves_most": "O", "bonds": ["O–O at 1.234 Å"], "its_anions": [{"atom": "O", "its_metals_(and_how_many_O_each_has)": "Ga at 2.26 Å (4 O)", "Bader_charge_e": -0.15, "spin": 0.78}, {"atom": "O", "its_metals_(and_how_many_O_each_has)": "In at 2.41 Å (4 O)", "Bader_charge_e": -0.17, "spin": 0.77}], "moving_O's_metals": "Ga at 2.26 Å (4 O)", "atoms_within_3.5_Å_of_the_moving_O_xyz": "O 0.00 0.00 0.00; O -0.05 1.23 0.09; Ga -1.20 -1.61 1.05; O 1.65 -1.22 -1.07; O -2.46 -0.36 0.33; Ga 1.98 0.44 -1.71; O 0.53 -2.07 1.61; Ga 1.95 -2.20 0.40; O -1.49 0.11 -2.58; O 1.08 2.08 -1.89; O -0.28 2.13 2.33; Ga -2.91 0.40 -1.35; In -1.81 2.63 0.96; O -1.82 -1.01 2.71", "imaginary_wavenumber_cm⁻¹": 130}, "end": {"it_is": "a triplet O₂ molecule", "bonds": ["O–O at 1.216 Å"], "its_anions": [{"atom": "O", "its_metals_(and_how_many_O_each_has)": "Ga at 2.31 Å (4 O)", "Bader_charge_e": -0.11, "spin": 0.85}, {"atom": "O", "its_metals_(and_how_many_O_each_has)": "none", "Bader_charge_e": -0.04, "spin": 0.93}]}, "end_over_the_start_eV": {"r²SCAN": 1.12, "HSE06": 1.01, "DD-PBE0": 0.96, "HISS": 0.93, "HSE06, relaxed": 1.01}, "barrier_eV": {"r²SCAN": 1.53, "HSE06": 1.6, "DD-PBE0": 1.61, "HISS": 1.62, "HSE06, relaxed": 1.58}, "barrier's_range_across_methods": {"eV": 0.09, "percent_of_their_mean": 5}, "zero-point_change_eV": 0.02, "other_saddles_that_slow_it": [{"over_r²SCAN's_highest_eV": {"r²SCAN": -0.03, "HSE06": -0.1, "DD-PBE0": -0.14, "HISS": -0.17}, "imaginary_wavenumber_cm⁻¹": 113, "zero-point_change_eV": 0.02, "prefactor_THz": {"100 °C": 11.0, "250 °C": 14.0, "400 °C": 15.0}}], "rates": {"100 °C": {"prefactor_THz": 18.0, "log10_of_the_rate_per_second": {"r²SCAN": -7.6, "HSE06": -8.4, "DD-PBE0": -8.5, "HISS": -8.6, "HSE06, relaxed": -8.1}, "range_in_decades": 1.0}, "250 °C": {"prefactor_THz": 21.0, "log10_of_the_rate_per_second": {"r²SCAN": -1.7, "HSE06": -2.2, "DD-PBE0": -2.2, "HISS": -2.3, "HSE06, relaxed": -1.9}, "range_in_decades": 0.6}, "400 °C": {"prefactor_THz": 22.0, "log10_of_the_rate_per_second": {"r²SCAN": 1.6, "HSE06": 1.3, "DD-PBE0": 1.2, "HISS": 1.2, "HSE06, relaxed": 1.4}, "range_in_decades": 0.4}}, "notes": ["Its rates count the other saddle given too, while the barrier and the prefactor beside them are those of r²SCAN's highest alone. A height over it is from single points at both saddles, as the search left them, with spin. Relaxed HSE06 takes HSE06's."]}], "notes": ["In r²SCAN, HSE06, DD-PBE0, HISS and relaxed HSE06, another charge's lowest form lies under the top of every hop that was found, so it may sooner change its charge in a film that has free electrons. Doing so in place may take more."]}], "note_on_the_runs": "A run of rough relaxations has up to four, with the time of all and the steps of the longest.", "run_times": ["rough r²SCAN relaxations of a search, in our DFT code, 3 runs (176 atoms): 838 to 1,789 s each on 8 vCPUs (AMD EPYC 9755).", "rough r²SCAN bands, with their saddles and descents, in our DFT code, 12 runs (176 atoms): 1,681 to 6,096 s each on 8 vCPUs (AMD EPYC, AMD EPYC 9755, Intel Xeon 6975P-C).", "r²SCAN saddle search and single point, in our DFT code (176 atoms): 910 s on 16 vCPUs (Intel Xeon).", "single points in HSE06, DD-PBE0, HISS, with the search for lower states, in our DFT code, 2 runs (176 atoms): 203 to 257 s each on one H100.", "HSE06 saddle search and single point, in our DFT code (176 atoms): 138 s on one H100.", "r²SCAN relaxation and single point, in our DFT code (176 atoms): 937 s on 16 vCPUs (Intel Xeon).", "HSE06 relaxation and single point, in our DFT code (176 atoms): 80 s on one H100.", "the whole cell's rough r²SCAN force constants, by finite differences, in our DFT code, 3 runs (176 atoms): 324 to 376 s each on one H100.", "single points in r²SCAN, HSE06, DD-PBE0, HISS, with the search for lower states, in our DFT code, 2 runs (176 atoms): 243 to 301 s each on one H100."]}